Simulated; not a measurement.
{"formula": "MgAu10", "space_group": "C2/m", "property": "plasma frequency and Fermi velocity", "method": {"name": "r²SCAN", "program": "The DFT code and BoltzTraP2 26.3.1", "known_error": "In our tests on 28 metals, its plasma frequencies missed the measured ones by 13% in the median and were mostly too high, most of all in the magnets Fe and FeSn, at 1.7 and 2.6 times the measured."}, "notes": ["BoltzTraP2 interpolated the bands from 2570 irreducible k-points. The sums over the Fermi surface are at 300 K, without spin–orbit coupling. The plasma frequency is Drude's, unscreened. All electrons are taken to have one mean free path λ, which isn't calculated. Correlations that make electrons heavier are left out."], "values": {"plasma_frequency_eV": 6.98, "rms_fermi_velocity_1e5_m_per_s": 11.4, "resistivity_times_mean_free_path_1e-16_ohm_m2": 12.0, "lowest_plasma_frequency_eV": 6.8, "highest_plasma_frequency_eV": 7.11, "resistivity_times_mean_free_path_along_best_axis_1e-16_ohm_m2": 11.6, "resistivity_times_mean_free_path_along_worst_axis_1e-16_ohm_m2": 12.4}, "structure": {"cell": {"a": 14.884, "b": 4.087, "c": 6.533, "beta": 105.04}, "sites": [["Mg", "2a", 0, 0, 0], ["Au", "4i", 0.0891, 0, 0.4439], ["Au", "4i", 0.1812, 0, 0.9116], ["Au", "4i", 0.2752, 0, 0.3683], ["Au", "4i", 0.3664, 0, 0.8239], ["Au", "4i", 0.454, 0, 0.2699]], "relaxed_in": "r²SCAN", "starting_structure": "a guess, made by putting other elements into another crystal's structure, and relaxing or resizing it with learned potentials"}, "ground_state": {"method": "r²SCAN", "program": "dft", "energy_above_hull_meV_per_atom": 0, "magnetic_order": "none"}, "notes_on_the_results": {"notes": ["The plasma frequency is 7.11 eV at 11° from [10−1], 7.01 along b and 6.80 at 32° from the normal to the ab plane, with a root mean square of 6.98. On their own k-mesh, these sums have 0.25 states per eV and atom at the Fermi level.", "The resistivity times λ is 11.6 × 10⁻¹⁶ Ω m² at 11° from [10−1], 12.0 along b and 12.4 at 32° from [101], with a harmonic mean of 12.0."]}, "run_times": {"this_property": ["r²SCAN single point with band energies, 9 runs (11 atoms, 240 k-points): from 16 s (bands at 121 k-points) to 31 s (bands at 857 k-points) on 16 vCPUs (AMD EPYC), summing to 3.5 min.", "BoltzTraP2, band interpolation and Boltzmann transport, 4 runs (11 atoms, 5 bands): from 11 s (121 irreducible k-points) to 39 s (2,570 irreducible k-points) on 4 vCPUs (AMD EPYC), summing to 72 s.", "Together these used 60 vCPU-minutes."]}}